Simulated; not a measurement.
{"formula": "ScFe6Ge6", "space_group": "Cmcm", "property": "Bader charges", "method": {"name": "r²SCAN, with Bader's analysis of the density", "program": "our DFT code", "known_error": "In our tests on over 100 crystals, our DFT code's and VASP's mean charges of an element differed by 0.01 e in the median, and by about 0.3 e at most, in perchlorates, where our DFT code's match a calculation with all the electrons."}, "notes": ["Sites are numbered by element in the order of the structure's list, and are given only where an element's atoms differ by 0.05 e or more.", "A Bader charge is not an oxidation state: in a salt it's usually smaller, and in an alloy it also counts how the atoms share the space.", "Our own script averages the atoms' charges, and gives any maximum of the density on a bond between two like atoms of a non-metal or metalloid to those atoms.", "Electrons between the atoms, as in an electride, count as an atom's unless the density has a maximum there.", "The remaining notes are on the crystal's structure and ground state.", "r²SCAN can give a metal moments that are too large, or that the real one lacks, and can choose the wrong order."], "values": {"mean_charges_e": {"Sc": 1.53, "Fe": 0.14, "Ge": -0.39}, "charges_of_unlike_sites_e": {"Ge1": -0.32, "Ge2": -0.14, "Ge3": -0.5, "Ge4": -0.66, "Ge5": -0.37}, "mean_basin_volumes_Å3": {"Sc": 10.9, "Fe": 11.6, "Ge": 16.6}}, "structure": {"cell": {"a": 8.102, "b": 17.526, "c": 5.068}, "sites": [["Sc", "4c", 0, 0.1261, 0.25], ["Fe", "8d", 0.25, 0.25, 0], ["Fe", "8e", 0.2487, 0, 0], ["Fe", "8g", 0.2495, 0.375, 0.25], ["Ge", "4c", 0, 0.2921, 0.25], ["Ge", "4c", 0, 0.4597, 0.25], ["Ge", "4c", 0, 0.793, 0.25], ["Ge", "4c", 0, 0.9578, 0.25], ["Ge", "8g", 0.158, 0.6249, 0.25]], "relaxed_in": "r²SCAN", "starting_structure": "a guess, made by putting other elements into another crystal's structure, and relaxing or resizing it with learned potentials"}, "ground_state": {"method": "r²SCAN", "program": "our DFT code", "energy_above_hull_meV_per_atom": 0, "magnetic_order": "antiferromagnetic"}, "run_times": {"this_property": ["Our DFT code, r²SCAN single point with Bader charges (52 atoms, 120 k-points, spin-polarised): 6.0 min on 16 vCPUs (Intel Xeon)."]}}